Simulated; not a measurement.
{"formula": "Ca2RuF8", "space_group": "C2/m", "property": "altermagnetism and spin splitting", "method": {"name": "r²SCAN", "program": "dft", "known_error": "Its classing of a given order agreed with a second analysis for all 137 antiferromagnets in our tests, so it is as sure as the calculated order and structure."}, "notes": ["The remaining notes are on the crystal's structure and ground state.", "r²SCAN can choose the wrong magnetic order, or give one to a crystal that really has none."], "caution": "The crystal's structure or ground state is in some doubt; see the notes after the results.", "values": {"is_altermagnet": false, "largest_spin_moment_within_a_sphere_μB": 1.13}, "structure": {"cell": {"a": 9.609, "b": 7.253, "c": 4.519, "beta": 109.64}, "sites": [["Ca", "4i", 0.3435, 0, 0.6399], ["Ru", "2a", 0, 0, 0], ["F", "4i", 0.1213, 0, 0.7551], ["F", "4i", 0.4095, 0, 0.1909], ["F", "8j", 0.1356, 0.182, 0.2662]], "relaxed_in": "r²SCAN", "starting_structure": "a guess, made by putting other elements into another crystal's structure, and relaxing or resizing it with learned potentials"}, "ground_state": {"method": "r²SCAN", "program": "dft", "energy_above_hull_meV_per_atom": 0, "magnetic_order": "antiferromagnetic"}, "notes_on_the_results": {"notes": ["In the calculated order, spins are opposed in all of the Ru–Ru pairs at 4.52 Å and in all at 6.02 Å. The real crystal's pattern can be another.", "It isn't an altermagnet, since a translation takes one spin's atoms to the other's, which makes the two spins' bands the same at every k-point. None of the orders that were searched is one.", "The remaining notes are on the crystal's structure and ground state.", "Without a U, the gap in r²SCAN of a compound with moments on an open d shell can be several times too narrow.", "The ground state leaves out spin–orbit coupling, which is strong on Ru, and can change or remove the moments, and with them the order and any gap."]}}